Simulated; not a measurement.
{"material": "Pna2₁ ZnGeN₂(010) on Pnma BaCO₃(101)", "family": "junctions of semiconductors and insulators", "design": {"substrate": "BaCO3", "film": "ZnGeN2", "fit": 1}, "method": "One abrupt interface between two stoichiometric slabs in vacuum, at 0 K, with the film strained to the substrate. Indices are on the axes of each space group's standard setting. Each crystal was relaxed beforehand in r²SCAN+rVV10 in VASP. The learned potential PET-MAD ranked its faces and endings, and with D3 chose the arrangement, and but for magnetic metals and some other magnets set the film's thinning and inner displacements and each slab's far face, which DFT holds as they are. r²SCAN+rVV10 in our DFT code (PAW, 480 eV, dipole correction) relaxed up to 6 Å on each side of the interface, and the same atoms of each slab alone, for up to three pairs of endings. The values are those of the pair with the highest work of separation less the cost of its two cuts, which is the potential's less what the bare slabs gain in DFT. Band edges are those of the unstrained bulk crystals in HSE06, plus any spin–orbit shift from r²SCAN in VASP, lined up by the atoms' potentials in each slab's middle, and followed to the interface along any field there.", "check_against_measurements": {"summary": "The valence offsets were compared with published measurements on 103 pairs, whatever face was measured, and the conduction offsets on 40, many of them derived from measured gaps. They were 0.91 and 0.93 eV off (root mean square). Half of the valence offsets were within 0.38 eV, but 19 missed by over 1 eV, and the worst by 3.9 eV. Sorted afterwards, those with a face that is said to be made neutral by a partly filled plane, or with a warning of a field, did no better than predicting no change, and those with a gap of over 6 eV were about 1.2 eV off. The work and the dipole are unchecked. About a fifth of the library was added after this comparison: most of its magnets, ordered alloys and semimetals, every crystal of over 24 atoms, and those with Pr, Nd or a noble gas.", "properties": {"valence offset": {"bar": "missed, with a mean error in a change of 0.92 eV, against a bar of 0.35 and 1.76 for predicting no change", "least_change_taken_as_resolved": "0.95 eV"}, "conduction offset": {"bar": "missed, with a mean error in a change of 0.70 eV, against a bar of 0.35 and 1.42 for predicting no change", "least_change_taken_as_resolved": "0.95 eV"}}}, "warnings": ["Nothing tests how far the two crystals would react in time, or whether this interface could be grown. Other faces, endings or oxygen contents can give very different values."], "caution": "Some of these results are doubtful; see the notes after them.", "substrate": {"formula": "BaCO3", "space_group": "Pnma", "lattice_lengths_A": [6.271, 5.323, 8.919], "face": "(101)", "cells_in_the_ending": 1, "outer_planes_before_relaxing": "O₂, BaC at 0.3 Å, O₃ at 0.9 Å, BaC at 1.2 Å", "on_the_relaxed_bare_face": "each element's outermost atom lies at a depth of 0.0 Å for O, 0.3 Å for C and 0.4 Å for Ba", "hse06_gap_eV": 6.26, "r2scan_rvv10_gap_without_spin_orbit_coupling_eV": 4.91, "spin_orbit_coupling_included": true, "bare_ionisation_energy_eV": 6.38, "bare_electron_affinity_eV": 0.12}, "film": {"formula": "ZnGeN2", "space_group": "Pna2_1", "lattice_lengths_A": [5.439, 6.42, 5.182], "face": "(010)", "cells_in_the_ending": 1, "outer_planes_before_relaxing": "ZnGeN₂, ZnGeN₂ at 1.7 Å", "on_the_relaxed_bare_face": "each element's outermost atom lies at a depth of 0.0 Å for N, 0.3 Å for Zn and 0.4 Å for Ge", "note": "The lattice lengths are the unstrained crystal's, and the bare levels the strained film's.", "hse06_gap_eV": 3.26, "r2scan_rvv10_gap_without_spin_orbit_coupling_eV": 2.27, "spin_orbit_coupling_included": true, "bare_ionisation_energy_eV": 6.95, "bare_electron_affinity_eV": 3.68}, "fit": "2 cells of ZnGeN₂(010) on 1 of BaCO₃(101), with [001] along [010], in 58.0 Å² and 176 atoms; the film is strained by +2.7% and +0.2% in the plane and −0.7% along its normal", "values": {"valence_offset_eV": 1.63, "conduction_offset_eV": -1.37, "work_of_separation_J_per_m2": 0.79, "shortest_distance_across_A": 1.95, "interface_dipole_eV": 2.19, "alignment": "straddling (type I), with the lower conduction edge in ZnGeN₂ and the higher valence edge in ZnGeN₂"}, "standard_errors": {}, "definitions": {"valence_offset_eV": "The film's valence edge less the substrate's.", "conduction_offset_eV": "The film's conduction edge less the substrate's.", "work_of_separation_J_per_m2": "The energy to part the interface into two relaxed slabs, with the film still strained.", "shortest_distance_across_A": "The shortest distance between an atom of the substrate and one of the film.", "interface_dipole_eV": "How far joining raises the film's levels against the substrate's, from where a common vacuum level puts them."}, "search": ["the learned potential PET-MAD, with D3's dispersion, relaxed 32 placings of 2 pairs of endings, and has a work of separation of 0.81 J/m² for this one", "BaCO₃ ends, before relaxing and in one cell of its face, in O₂, BaC at 0.3 Å, O₃ at 0.9 Å, BaC at 1.2 Å", "ZnGeN₂ ends, before relaxing and in one cell of its face, in ZnGeN₂, ZnGeN₂ at 1.7 Å"], "other_endings": ["in the same DFT with ZnGeN₂ ending in another arrangement of the same planes, which ranks 0.16 J/m² behind: valence offset +1.04 eV, conduction offset −1.96 eV, dipole +1.64 eV and work of separation 0.60 J/m², with a bare ionisation energy of 6.99 eV for ZnGeN₂ and Zn–O nearest across (its joined cell's furthest atom, of O, moved 2.42 Å; less sure, for a rearranged joined cell)"], "bonding": "shortest distance across 1.95 Å (Ge–O, the film's atom first); contacts within 1.17 times their covalent radii and 0.7 Å of both atoms' shortest: Ge–O 3.4 per nm² at 1.95–2.00 Å, N–Ba 5.2 per nm² at 2.85–2.97 Å, Zn–Ba 1.7 per nm² at 3.37 Å", "structure": {"cell_A": [[5.323, 0.0, 0.0], [0.0, 10.903, 0.0], [0.0, 0.0, 51.84]], "symbols": "O O Ba C O O O Ba C O O C Ba O O O C Ba O O O O Ba C O O O Ba C O O C Ba O O O C Ba O O O O Ba C O O O Ba C O O C Ba O O O C Ba O O O O Ba C O O O Ba C O O C Ba O O O C Ba O O N Zn Ge N N Ge Zn N N Zn Ge N N Ge Zn N N Zn Ge N N Ge Zn N N Zn Ge N N Ge Zn N N Zn Ge N N Ge Zn N N Zn Ge N N Ge Zn N N Zn Ge N N Ge Zn N N Zn Ge N N Ge Zn N N Zn Ge N N Ge Zn N N Zn Ge N N Ge Zn N N Zn Ge N N Ge Zn N N Zn Ge N N Ge Zn N", "substrate_atoms": 80, "positions_from_the_learned_potential_A": [[5.11, 10.7, 6.52], [2.86, 10.71, 6.51], [1.32, 2.09, 6.88], [3.98, 0.34, 6.81], [0.21, 4.52, 7.33], [2.44, 4.51, 7.34], [3.98, 1.5, 7.42], [1.33, 8.83, 7.62], [1.33, 5.09, 7.6], [1.33, 6.25, 8.2], [3.99, 8.29, 8.46], [3.99, 9.29, 9.26], [3.99, 5.66, 9.22], [1.33, 2.11, 9.5], [5.1, 9.82, 9.64], [2.87, 9.82, 9.64], [1.33, 3.22, 10.17], [3.99, 1.45, 10.2], [0.21, 3.75, 10.52], [2.45, 3.74, 10.53], [5.11, 7.01, 11.54], [2.87, 7.01, 11.54], [1.33, 9.32, 11.87], [3.99, 7.54, 11.92], [0.21, 0.95, 12.41], [2.45, 0.95, 12.41], [3.99, 8.63, 12.62], [1.33, 5.1, 12.73], [1.33, 1.48, 12.78], [1.33, 2.51, 13.56], [3.99, 4.62, 13.64], [3.99, 5.65, 14.42], [3.99, 2.04, 14.47], [1.33, 9.41, 14.58], [5.11, 6.18, 14.79], [2.87, 6.18, 14.79], [1.33, 10.49, 15.28], [3.99, 8.71, 15.33], [0.21, 0.12, 15.66], [2.45, 0.12, 15.66], [5.11, 3.4, 16.67], [2.87, 3.4, 16.67], [1.33, 5.72, 17.0], [3.99, 3.93, 17.05], [0.21, 8.25, 17.54], [2.45, 8.25, 17.54], [3.99, 5.02, 17.75], [1.33, 1.49, 17.86], [1.33, 8.78, 17.91], [1.33, 9.81, 18.69], [3.99, 1.01, 18.77], [3.99, 2.04, 19.55], [3.99, 9.33, 19.6], [1.33, 5.8, 19.71], [5.11, 2.57, 19.92], [2.87, 2.57, 19.92], [1.33, 6.89, 20.41], [3.99, 5.11, 20.46], [0.22, 7.44, 20.75], [2.44, 7.39, 20.84], [5.03, 10.66, 22.02], [2.8, 10.63, 21.86], [1.27, 2.12, 22.12], [3.88, 0.25, 22.34], [0.43, 4.81, 22.58], [2.64, 4.53, 22.76], [3.79, 1.29, 23.1], [1.32, 8.62, 22.95], [1.56, 5.13, 23.12], [1.6, 6.02, 24.06], [4.22, 7.83, 23.9], [3.82, 8.39, 24.97], [4.29, 5.31, 24.86], [0.3, 1.0, 25.62], [4.28, 7.92, 26.11], [3.0, 9.35, 24.94], [0.22, 2.26, 25.48], [2.9, 0.83, 25.74], [4.52, 2.89, 26.08], [0.97, 2.94, 24.73], [4.59, 2.36, 45.33], [3.69, 0.7, 45.03], [0.94, 2.13, 44.94], [1.78, 0.54, 45.1], [1.77, 3.27, 43.76], [1.15, 5.02, 43.64], [3.82, 3.22, 43.71], [4.59, 5.09, 43.55], [1.94, 0.34, 42.13], [1.15, 2.23, 42.0], [3.82, 0.41, 42.02], [4.41, 2.18, 41.95], [4.41, 4.9, 40.54], [3.83, 3.13, 40.44], [1.16, 4.98, 40.44], [1.94, 3.08, 40.35], [4.6, 2.35, 38.94], [3.83, 0.45, 38.85], [1.17, 2.3, 38.85], [1.75, 0.53, 38.76], [1.75, 3.25, 37.35], [1.17, 5.03, 37.26], [3.83, 3.18, 37.26], [4.6, 5.07, 37.17], [1.94, 0.35, 35.76], [1.17, 2.25, 35.67], [3.83, 0.4, 35.67], [4.41, 2.17, 35.57], [4.41, 4.9, 34.17], [3.83, 3.13, 34.07], [1.16, 4.98, 34.07], [1.94, 3.08, 33.98], [4.6, 2.35, 32.57], [3.82, 0.45, 32.49], [1.17, 2.3, 32.48], [1.75, 0.53, 32.4], [1.76, 3.25, 30.98], [1.18, 5.02, 30.91], [3.84, 3.19, 30.9], [4.61, 5.09, 30.81], [1.91, 0.34, 29.4], [1.2, 2.22, 29.23], [3.8, 0.39, 29.31], [4.46, 2.14, 29.19], [4.5, 4.93, 27.84], [3.77, 3.26, 27.89], [1.12, 4.68, 27.97], [2.03, 3.04, 27.6], [4.59, 7.82, 45.33], [3.69, 6.15, 45.03], [0.94, 7.58, 44.94], [1.78, 5.99, 45.1], [1.77, 8.72, 43.76], [1.15, 10.47, 43.64], [3.82, 8.67, 43.71], [4.59, 10.54, 43.55], [1.94, 5.79, 42.13], [1.15, 7.68, 42.0], [3.82, 5.86, 42.02], [4.41, 7.64, 41.95], [4.41, 10.35, 40.54], [3.83, 8.58, 40.44], [1.16, 10.43, 40.44], [1.94, 8.53, 40.35], [4.6, 7.8, 38.94], [3.83, 5.9, 38.85], [1.17, 7.75, 38.85], [1.75, 5.98, 38.76], [1.75, 8.7, 37.35], [1.17, 10.48, 37.26], [3.83, 8.63, 37.26], [4.6, 10.52, 37.17], [1.94, 5.8, 35.76], [1.17, 7.7, 35.67], [3.83, 5.85, 35.67], [4.41, 7.62, 35.57], [4.41, 10.35, 34.17], [3.83, 8.58, 34.07], [1.16, 10.43, 34.07], [1.94, 8.53, 33.98], [4.6, 7.8, 32.57], [3.83, 5.91, 32.48], [1.16, 7.75, 32.48], [1.76, 5.98, 32.4], [1.74, 8.69, 30.98], [1.15, 10.47, 30.92], [3.81, 8.62, 30.88], [4.59, 10.53, 30.82], [1.96, 5.79, 29.4], [1.13, 7.66, 29.21], [3.85, 5.89, 29.29], [4.39, 7.64, 29.15], [4.33, 10.34, 27.82], [3.59, 8.64, 27.78], [0.91, 10.11, 27.98], [1.84, 8.52, 27.61]], "relaxed_positions_A": [[5.11, 10.7, 6.52], [2.86, 10.71, 6.51], [1.32, 2.09, 6.88], [3.98, 0.34, 6.81], [0.21, 4.52, 7.33], [2.44, 4.51, 7.34], [3.98, 1.5, 7.42], [1.33, 8.83, 7.62], [1.33, 5.09, 7.6], [1.33, 6.25, 8.2], [3.99, 8.29, 8.46], [3.99, 9.29, 9.26], [3.99, 5.66, 9.22], [1.33, 2.11, 9.5], [5.1, 9.82, 9.64], [2.87, 9.82, 9.64], [1.33, 3.22, 10.17], [3.99, 1.45, 10.2], [0.21, 3.75, 10.52], [2.45, 3.74, 10.53], [5.11, 7.01, 11.54], [2.87, 7.01, 11.54], [1.33, 9.32, 11.87], [3.99, 7.54, 11.92], [0.21, 0.95, 12.41], [2.45, 0.95, 12.41], [3.99, 8.63, 12.62], [1.33, 5.1, 12.73], [1.33, 1.48, 12.78], [1.33, 2.51, 13.56], [3.99, 4.62, 13.64], [3.99, 5.65, 14.42], [3.99, 2.04, 14.47], [1.33, 9.41, 14.58], [5.11, 6.18, 14.79], [2.87, 6.18, 14.79], [1.33, 10.49, 15.28], [3.99, 8.71, 15.33], [0.21, 0.12, 15.66], [2.45, 0.12, 15.66], [5.11, 3.4, 16.67], [2.87, 3.4, 16.67], [1.33, 5.72, 17.0], [3.99, 3.93, 17.05], [0.21, 8.25, 17.54], [2.45, 8.25, 17.54], [3.99, 5.02, 17.75], [1.33, 1.49, 17.86], [1.33, 8.78, 17.91], [1.33, 9.81, 18.69], [3.99, 1.01, 18.77], [3.99, 2.04, 19.55], [3.99, 9.33, 19.6], [1.33, 5.8, 19.71], [5.11, 2.57, 19.92], [2.87, 2.57, 19.92], [1.33, 6.89, 20.41], [3.99, 5.11, 20.46], [0.22, 7.45, 20.74], [2.45, 7.39, 20.83], [5.01, 10.65, 21.98], [2.78, 10.62, 21.85], [1.24, 2.1, 22.16], [3.87, 0.25, 22.3], [0.45, 4.81, 22.53], [2.65, 4.51, 22.73], [3.8, 1.32, 23.02], [1.33, 8.61, 22.99], [1.57, 5.12, 23.08], [1.61, 6.02, 24.0], [4.22, 7.8, 23.85], [3.87, 8.39, 24.92], [4.31, 5.3, 24.86], [0.32, 1.02, 25.41], [4.32, 7.92, 26.06], [3.09, 9.39, 24.88], [0.22, 2.28, 25.39], [2.91, 0.84, 25.74], [4.53, 2.85, 26.04], [0.97, 3.03, 24.7], [4.6, 2.37, 45.28], [3.71, 0.71, 44.98], [0.96, 2.14, 44.89], [1.79, 0.54, 45.05], [1.79, 3.27, 43.71], [1.17, 5.02, 43.6], [3.83, 3.23, 43.66], [4.61, 5.09, 43.5], [1.95, 0.35, 42.08], [1.17, 2.24, 41.95], [3.84, 0.41, 41.98], [4.42, 2.19, 41.9], [4.43, 4.91, 40.49], [3.84, 3.13, 40.4], [1.18, 4.98, 40.4], [1.96, 3.09, 40.3], [4.62, 2.35, 38.89], [3.84, 0.46, 38.8], [1.18, 2.31, 38.8], [1.77, 0.53, 38.71], [1.77, 3.26, 37.3], [1.18, 5.03, 37.21], [3.84, 3.18, 37.21], [4.62, 5.08, 37.12], [1.96, 0.36, 35.71], [1.18, 2.26, 35.62], [3.84, 0.41, 35.62], [4.43, 2.18, 35.52], [4.43, 4.91, 34.12], [3.84, 3.13, 34.02], [1.18, 4.98, 34.02], [1.96, 3.09, 33.93], [4.62, 2.35, 32.52], [3.83, 0.45, 32.44], [1.18, 2.3, 32.43], [1.76, 0.53, 32.35], [1.77, 3.25, 30.93], [1.19, 5.03, 30.86], [3.85, 3.2, 30.86], [4.63, 5.1, 30.75], [1.93, 0.34, 29.34], [1.21, 2.22, 29.19], [3.82, 0.39, 29.26], [4.48, 2.15, 29.14], [4.5, 4.94, 27.78], [3.78, 3.27, 27.85], [1.13, 4.69, 27.91], [2.04, 3.03, 27.54], [4.6, 7.82, 45.28], [3.71, 6.16, 44.98], [0.96, 7.59, 44.89], [1.79, 6.0, 45.05], [1.79, 8.73, 43.71], [1.17, 10.47, 43.6], [3.83, 8.68, 43.66], [4.61, 10.55, 43.5], [1.95, 5.8, 42.08], [1.17, 7.69, 41.95], [3.84, 5.86, 41.98], [4.42, 7.64, 41.9], [4.43, 10.36, 40.49], [3.84, 8.58, 40.4], [1.18, 10.43, 40.4], [1.96, 8.54, 40.3], [4.62, 7.81, 38.89], [3.84, 5.91, 38.8], [1.18, 7.76, 38.8], [1.77, 5.99, 38.71], [1.77, 8.71, 37.3], [1.18, 10.48, 37.21], [3.84, 8.63, 37.21], [4.62, 10.53, 37.12], [1.96, 5.81, 35.71], [1.18, 7.71, 35.62], [3.84, 5.86, 35.62], [4.43, 7.63, 35.52], [4.43, 10.36, 34.12], [3.84, 8.58, 34.02], [1.18, 10.43, 34.02], [1.96, 8.54, 33.93], [4.62, 7.81, 32.52], [3.84, 5.91, 32.44], [1.18, 7.76, 32.43], [1.77, 5.99, 32.35], [1.75, 8.7, 30.93], [1.17, 10.47, 30.87], [3.83, 8.63, 30.83], [4.6, 10.53, 30.77], [1.97, 5.8, 29.35], [1.15, 7.66, 29.16], [3.86, 5.9, 29.24], [4.41, 7.65, 29.1], [4.35, 10.35, 27.77], [3.62, 8.65, 27.72], [0.94, 10.11, 27.93], [1.86, 8.51, 27.53]], "largest_force_eV_per_A": 0.056}, "notes_on_the_results": {"warnings": ["The joined cell has rearranged, moving an atom of O in BaCO₃ by 2.3 Å, and another search could end elsewhere."]}, "run_times": ["structure search with the learned potential PET-MAD and D3 (176 atoms): 889 s on 16 vCPUs (AMD EPYC).", "r²SCAN+rVV10 potentials and edges of a bulk crystal in our DFT code, 2 runs (16 to 20 atoms): 6 to 10 s each on 16 vCPUs (AMD EPYC).", "HSE06 band edges of a bulk crystal in our DFT code, 2 runs (16 to 20 atoms): 8 to 16 s each on 16 vCPUs (AMD EPYC).", "r²SCAN+rVV10 relaxation of a slab in our DFT code, 5 runs (80 to 176 atoms): 68 to 1,047 s each on 16 vCPUs (Intel Xeon).", "r²SCAN+rVV10 single point of a slab in our DFT code, 5 runs (80 to 176 atoms): 42 to 291 s each on 16 vCPUs (AMD EPYC, Intel Xeon)."]}